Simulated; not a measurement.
{"material": "P-3m1 BaMg₂Sb₂(0001) on I4₁22 CdAs₂(100)", "family": "junctions of semiconductors and insulators", "design": {"substrate": "CdAs2", "film": "BaMg2Sb2", "fit": 1}, "method": "One abrupt interface between two stoichiometric slabs in vacuum, at 0 K, with the film strained to the substrate. Each crystal was relaxed beforehand in r²SCAN+rVV10 in VASP. The learned potential PET-MAD ranked its faces and endings, and with D3 chose the arrangement, and but for a ferromagnet set the film's thinning and inner displacements and each slab's far face, which DFT holds as they are. r²SCAN+rVV10 in our DFT code (PAW, 480 eV, dipole correction) relaxed up to 6 Å on each side of the interface, and the same atoms of each slab alone, for up to three pairs of endings. The values are those of the pair with the highest work of separation less what its two cuts cost in the potential. Band edges are those of the unstrained bulk crystals in HSE06, plus any spin–orbit shift from r²SCAN in VASP, lined up by the atoms' potentials in each slab's middle, and followed to the interface along any field there.", "check_against_measurements": {"summary": "The valence offsets were compared with published measurements on 103 pairs, whatever face was measured, and the conduction offsets on 40, many of them derived from measured gaps. They were 0.91 and 0.93 eV off (root mean square). Half of the valence offsets were within 0.38 eV, but 19 missed by over 1 eV, and the worst by 3.9 eV. Sorted afterwards, those with a face that is said to be made neutral by a partly filled plane, or with a warning of a field, did no better than predicting no change, and those with a gap of over 6 eV were about 1.2 eV off. The work and the dipole are unchecked. About a fifth of the library was added after this comparison: most of its magnets, ordered alloys and semimetals, every crystal of over 24 atoms, and those with Pr, Nd or a noble gas.", "properties": {"valence offset": {"bar": "missed, with a mean error in a change of 0.92 eV, against a bar of 0.35 and 1.76 for predicting no change", "least_change_taken_as_resolved": "0.95 eV"}, "conduction offset": {"bar": "missed, with a mean error in a change of 0.70 eV, against a bar of 0.35 and 1.42 for predicting no change", "least_change_taken_as_resolved": "0.95 eV"}}}, "warnings": ["Nothing tests whether the two crystals would react, or whether this interface could be grown. Other faces, endings or oxygen contents can give very different values."], "caution": "Some of these results are doubtful; see the notes after them.", "substrate": {"formula": "CdAs2", "space_group": "I4_122", "lattice_lengths_A": [7.997, 7.997, 4.701], "face": "(100)", "cells_in_the_ending": 1, "outer_planes_before_relaxing": "Cd, As at 0.5 Å, As₂ at 2.0 Å", "hse06_gap_eV": 0.91, "spin_orbit_coupling_included": true, "bare_ionisation_energy_eV": 4.5, "bare_electron_affinity_eV": 3.59}, "film": {"formula": "BaMg2Sb2", "space_group": "P-3m1", "lattice_lengths_A": [4.776, 4.776, 8.149], "face": "(0001)", "cells_in_the_ending": 1, "outer_planes_before_relaxing": "Mg, Sb at 0.9 Å", "hse06_gap_eV": 1.17, "spin_orbit_coupling_included": true, "bare_ionisation_energy_eV": 3.93, "bare_electron_affinity_eV": 2.76}, "fit": "2 cells of BaMg₂Sb₂(0001) on 1 of CdAs₂(100), with [11-20] along [001], in 37.6 Å² and 66 atoms; the film is strained by −1.6% and −3.3% in the plane and +1.7% along its normal", "values": {"valence_offset_eV": 0.08, "conduction_offset_eV": 0.34, "work_of_separation_J_per_m2": 0.9, "shortest_distance_across_A": 2.59, "interface_dipole_eV": -0.49, "alignment": "between types I and II, as the two valence edges are nearly level"}, "standard_errors": {}, "definitions": {"valence_offset_eV": "The film's valence edge less the substrate's.", "conduction_offset_eV": "The film's conduction edge less the substrate's.", "work_of_separation_J_per_m2": "The energy to part the interface into two relaxed slabs, with the film still strained.", "shortest_distance_across_A": "The shortest distance between an atom of the substrate and one of the film.", "interface_dipole_eV": "How far joining raises the film's levels against the substrate's, from where a common vacuum level puts them."}, "search": ["the learned potential PET-MAD, with D3's dispersion, relaxed 32 placings, and has a work of separation of 0.99 J/m² for this one", "CdAs₂ ends, before relaxing and in one cell of its face, in Cd, As at 0.5 Å, As₂ at 2.0 Å", "BaMg₂Sb₂ ends, before relaxing and in one cell of its face, in Mg, Sb at 0.9 Å"], "other_endings": [], "bonding": "shortest distance across 2.59 Å (Mg–As, the film's atom first); contacts within 1.17 times their covalent radii and 0.7 Å of both atoms' shortest: Mg–As 8.0 per nm² at 2.59–2.76 Å, Sb–Cd 5.3 per nm² at 2.93–2.99 Å, Mg–Cd 8.0 per nm² at 3.10–3.29 Å", "structure": {"cell_A": [[4.701, 0.0, 0.0], [0.0, 7.997, 0.0], [0.0, 0.0, 60.48]], "symbols": "Cd As As As As Cd Cd As As As As Cd Cd As As As As Cd Cd As As As As Cd Cd As As As As Cd Cd As As As As Cd Mg Sb Ba Sb Mg Mg Sb Ba Sb Mg Mg Sb Ba Sb Mg Mg Sb Ba Sb Mg Mg Sb Ba Sb Mg Mg Sb Ba Sb Mg", "substrate_atoms": 36, "positions_from_the_learned_potential_A": [[0.08, 0.51, 6.55], [1.99, 2.21, 6.64], [0.59, 3.61, 8.08], [2.85, 0.55, 8.25], [4.16, 2.1, 9.65], [2.3, 4.06, 10.07], [1.09, 0.09, 10.33], [4.11, 5.99, 10.69], [2.94, 7.51, 12.19], [0.59, 4.48, 12.19], [1.76, 6.0, 13.7], [4.7, 0.0, 14.19], [3.53, 4.0, 14.19], [1.76, 2.0, 14.67], [0.59, 3.51, 16.19], [2.94, 0.48, 16.19], [4.11, 2.0, 17.7], [2.35, 4.0, 18.19], [1.18, 0.0, 18.19], [4.11, 6.0, 18.67], [2.94, 7.51, 20.18], [0.59, 4.48, 20.18], [1.76, 6.0, 21.7], [4.7, 0.0, 22.18], [3.53, 4.0, 22.18], [1.76, 2.0, 22.67], [0.59, 3.51, 24.18], [2.94, 0.48, 24.18], [4.12, 1.99, 25.68], [2.34, 3.96, 26.22], [1.16, 7.96, 26.17], [4.06, 5.97, 26.66], [2.97, 7.6, 28.11], [0.61, 4.53, 28.21], [1.6, 6.27, 29.56], [4.38, 3.1, 30.3], [2.07, 1.78, 53.93], [4.42, 0.46, 53.32], [4.43, 3.14, 50.99], [2.07, 1.82, 48.76], [4.43, 0.49, 47.85], [2.07, 1.8, 45.85], [4.43, 0.48, 44.94], [4.43, 3.15, 42.71], [2.07, 1.82, 40.48], [4.43, 0.49, 39.57], [2.07, 1.8, 37.56], [4.43, 0.48, 36.66], [4.43, 3.08, 34.4], [2.06, 1.82, 31.53], [4.35, 7.83, 30.53], [4.42, 5.78, 53.93], [2.07, 4.46, 53.32], [2.07, 7.13, 50.99], [4.42, 5.81, 48.76], [2.08, 4.49, 47.85], [4.43, 5.8, 45.85], [2.08, 4.48, 44.94], [2.07, 7.15, 42.71], [4.42, 5.81, 40.48], [2.08, 4.49, 39.57], [4.43, 5.8, 37.56], [2.08, 4.48, 36.66], [2.08, 7.25, 34.49], [4.42, 5.84, 32.59], [2.11, 4.74, 31.59]], "relaxed_positions_A": [[0.08, 0.51, 6.55], [1.99, 2.21, 6.64], [0.59, 3.61, 8.08], [2.85, 0.55, 8.25], [4.16, 2.1, 9.65], [2.3, 4.06, 10.07], [1.09, 0.09, 10.33], [4.11, 5.99, 10.69], [2.94, 7.51, 12.19], [0.59, 4.48, 12.19], [1.76, 6.0, 13.7], [4.7, 0.0, 14.19], [3.53, 4.0, 14.19], [1.76, 2.0, 14.67], [0.59, 3.51, 16.19], [2.94, 0.48, 16.19], [4.11, 2.0, 17.7], [2.35, 4.0, 18.19], [1.18, 0.0, 18.19], [4.11, 6.0, 18.67], [2.94, 7.51, 20.18], [0.59, 4.48, 20.18], [1.76, 6.0, 21.7], [4.7, 0.0, 22.18], [3.53, 4.0, 22.18], [1.76, 2.0, 22.67], [0.59, 3.51, 24.18], [2.94, 0.48, 24.18], [4.12, 1.99, 25.69], [2.33, 3.95, 26.21], [1.16, 7.95, 26.15], [4.04, 5.99, 26.66], [2.97, 7.63, 28.1], [0.61, 4.55, 28.2], [1.59, 6.27, 29.55], [4.41, 3.08, 30.3], [2.08, 1.78, 53.97], [4.43, 0.46, 53.37], [4.43, 3.13, 51.03], [2.08, 1.81, 48.8], [4.43, 0.49, 47.9], [2.08, 1.8, 45.89], [4.43, 0.48, 44.98], [4.43, 3.15, 42.75], [2.08, 1.81, 40.52], [4.43, 0.49, 39.61], [2.08, 1.8, 37.61], [4.43, 0.48, 36.7], [4.44, 3.09, 34.42], [2.1, 1.82, 31.58], [4.32, 7.8, 30.5], [4.43, 5.78, 53.97], [2.08, 4.46, 53.37], [2.08, 7.13, 51.03], [4.43, 5.81, 48.8], [2.08, 4.49, 47.9], [4.43, 5.8, 45.89], [2.08, 4.48, 44.98], [2.08, 7.14, 42.75], [4.43, 5.81, 40.52], [2.08, 4.49, 39.61], [4.43, 5.8, 37.61], [2.08, 4.48, 36.7], [2.08, 7.24, 34.51], [4.43, 5.84, 32.61], [2.12, 4.73, 31.57]], "largest_force_eV_per_A": 0.034}, "notes_on_the_results": {"known_limit": "An outer plane is only partly filled on CdAs₂(100) (which keeps Cd of a plane of Cd₂). Such a face's bare levels may be far from a real surface's, and so may the line-up where the crystals hardly bond. The comparison with measurements didn't count these among its partly filled polar planes. The crystals have begun to react or mix, which the values include, where atoms have lost at least half of their shortest bonds to their own crystal and are bonded to the other: 1 Cd of CdAs₂ (from As to Sb). Our DFT code often warns that a k-mesh, which is shifted off Γ, lacks the crystal's symmetry. For 107 bulk crystals with that warning, the HSE06 gaps were within 0.1 eV of VASP's. Its effect on the slabs is untested.", "warnings": ["The interface has rearranged, moving an atom of Cd in CdAs₂ by 1.3 Å. The work includes that, and another search could end elsewhere."]}, "run_times": ["structure search with the learned potential PET-MAD and D3 (66 atoms): 153 s on 16 vCPUs (AMD EPYC).", "r²SCAN+rVV10 potentials and edges of a bulk crystal in our DFT code, 2 runs (5 to 6 atoms): 6 to 7 s each on 16 vCPUs (AMD EPYC).", "HSE06 band edges of a bulk crystal in our DFT code, 2 runs (5 to 6 atoms): 8 to 24 s each on 16 vCPUs (AMD EPYC).", "r²SCAN+rVV10 relaxation of a slab in our DFT code, 3 runs (30 to 66 atoms): 18 to 99 s each on 16 vCPUs (AMD EPYC).", "r²SCAN+rVV10 single point of a slab in our DFT code, 3 runs (30 to 66 atoms): 27 to 121 s each on 16 vCPUs (AMD EPYC)."]}